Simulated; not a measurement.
{"subject": "Segregation of Ga to the Σ17 (530)[001] symmetric tilt boundary of Mo (bcc)", "series": ["Guests at the Σ17 (530)[001] symmetric tilt boundary of Mo (bcc), in which the guest changes", "Ga at the grain boundaries of Mo (bcc), in which the boundary changes", "Ga at the Σ17 (530)[001] symmetric tilt boundary of bcc metals, in which the host changes"], "method": "Plane-wave PAW r²SCAN, at a cutoff of 450 eV, with no spin–orbit coupling, zero-point energy or entropy. The periodic cell has 144 sites and one guest for every 0.87 nm² of the boundary, 9.5 Å from its images. Its size is fixed, and its second boundary, whose atoms are held, is 13.2 Å away. The learned potential PET-MAD proposed forms at the boundary from 22 starts. r²SCAN relaxed 6 of those forms, mostly the likeliest to be lowest. The perfect crystal, in a cell of 128 sites, was searched likewise. The starts had the guest both on sites and in holes, and an atom that it replaces goes to the perfect crystal. A guest beside a vacancy wasn't tried, and a large one may lie lower there. Relaxations ran to 0.015 eV/Å, looser than the program's default, on 4 k-points with a Gaussian smearing of 0.25 eV. Each energy is a single point on 25 k-points, at a smearing of 0.15 eV, with a search for lower electronic states, extrapolated to no smearing. In those the program solves a few k-points and interpolates to the rest, which isn't its default, and the search's trials take a coarser mesh. The other cells' meshes are about as dense. The other methods are such single points on r²SCAN's lowest structures, scaled to their own volume of Mo: PBEsol (300 eV, lengths × 0.9932) and RPBE (300 eV, lengths × 1.008). Neighbours are an element's atoms up to 1.25 times as far as its nearest. A segregation energy is a form's energy less that of the guest's lowest form in the perfect crystal, so a negative one means that the boundary binds it. Whether the guest would dissolve or precipitate isn't tested.", "known_errors": "In our tests on 14 cases in metals, twice the area moved the lowest segregation energy by 0.04 eV on average (6% of the mean size, and at most 0.20 eV), and the change in the work of separation by 0.05 eV on average (5% of the mean size, and at most 0.39 eV). Harder searches on other potentials found a form over 0.05 eV lower, in the bulk or at the boundary, in none of 40 random cases, and on the faces in 1 of 40.", "lab_check": "This sort missed its lab check, of segregation energies in metals. Differences between guests' enthalpies in one metal were off by 0.43 eV, or 139% of their measured size. The median of three of our higher-energy boundaries stood for a polycrystal. Ours is the lowest site's energy at 0 K, while a measurement is made hot, and averages over many sites.", "clean_boundary": {"method": "r²SCAN", "crystal": "bcc", "sigma": 17, "disorientation_deg": 28.07, "energy_J_m2": 2.053, "excess_volume_A": 0.22, "work_of_separation_J_m2": 4.55, "roomiest_hole_radius_A": 2.0, "roomiest_hole_radius_in_the_bulk_A": 1.76, "repeat_in_coincidence_cells": 1, "found_by": "A search of 2,924 trials on interatomic potentials, ranked by the learned PET-MAD, varied the grains' slide, the boundary's number of atoms and its repeat, at the crystal's composition. r²SCAN relaxed the lowest candidates, and this is the lowest of those that ended soundly, or the simplest that ties with it."}, "in_the_perfect_crystal": [{"form": "in place of Mo", "r²SCAN": {"site_without_the_guest": {"neighbours": "14 Mo at a mean 2.91 Å", "Voronoi_volume_A3": 15.6}, "guest_to_neighbours_A": {"Mo": [2.76, 2.76, 2.76, 2.76, 2.76, 2.76, 2.76, 2.76, 3.11, 3.11, 3.11, 3.11, 3.11, 3.11]}, "guest_Voronoi_volume_A3": 15.9, "largest_move_of_the_host_A": 0.04, "guest_Bader_charge_e": -0.21}}], "at_the_boundary": [{"form": "in place of Mo, 0.5 Å from the plane", "such_places_per_nm2": 6.91, "r²SCAN": {"site_without_the_guest": {"neighbours": "8 Mo at a mean 2.73 Å", "Voronoi_volume_A3": 15.9}, "guest_to_neighbours_A": {"Mo": [2.5, 2.51, 2.71, 2.72, 2.82, 2.84, 2.87, 2.97, 2.99, 3.09, 3.09]}, "guest_Voronoi_volume_A3": 16.0, "largest_move_of_the_host_A": 0.17, "guest_Bader_charge_e": -0.38, "segregation_energy_eV": -0.47}}, {"form": "in place of Mo, 1.9 Å from the plane", "such_places_per_nm2": 6.91, "r²SCAN": {"site_without_the_guest": {"neighbours": "14 Mo at a mean 2.96 Å", "Voronoi_volume_A3": 16.7}, "guest_to_neighbours_A": {"Mo": [2.68, 2.69, 2.77, 2.84, 2.85, 2.86, 2.89, 2.96, 3.09, 3.12, 3.13, 3.23, 3.3, 3.31]}, "guest_Voronoi_volume_A3": 17.2, "largest_move_of_the_host_A": 0.17, "guest_Bader_charge_e": -0.23, "segregation_energy_eV": -0.26}}, {"form": "in place of Mo, 1.6 Å from the plane (the tightest site)", "such_places_per_nm2": 6.91, "r²SCAN": {"site_without_the_guest": {"neighbours": "8 Mo at a mean 2.71 Å", "Voronoi_volume_A3": 15.4}, "guest_to_neighbours_A": {"Mo": [2.5, 2.55, 2.69, 2.69, 2.71, 2.74, 2.94, 2.94, 2.95]}, "guest_Voronoi_volume_A3": 15.6, "largest_move_of_the_host_A": 0.17, "guest_Bader_charge_e": -0.34, "segregation_energy_eV": -0.26}}, {"form": "in place of Mo, 3.0 Å from the plane", "such_places_per_nm2": 6.91, "r²SCAN": {"site_without_the_guest": {"neighbours": "14 Mo at a mean 2.93 Å", "Voronoi_volume_A3": 16.2}, "guest_to_neighbours_A": {"Mo": [2.69, 2.73, 2.78, 2.81, 2.85, 2.87, 2.91, 2.92, 2.92, 3.04, 3.13, 3.14, 3.26, 3.26]}, "guest_Voronoi_volume_A3": 16.7, "largest_move_of_the_host_A": 0.29, "guest_Bader_charge_e": -0.21, "segregation_energy_eV": -0.25}}, {"form": "in place of Mo, 0.7 Å from the plane (the roomiest site)", "such_places_per_nm2": 6.91, "r²SCAN": {"site_without_the_guest": {"neighbours": "13 Mo at a mean 2.99 Å", "Voronoi_volume_A3": 17.6}, "guest_to_neighbours_A": {"Mo": [2.69, 2.7, 2.75, 2.79, 2.83, 2.86, 2.94, 3.01, 3.03, 3.21, 3.26, 3.32]}, "guest_Voronoi_volume_A3": 17.6, "largest_move_of_the_host_A": 0.19, "guest_Bader_charge_e": -0.22, "segregation_energy_eV": -0.18}}, {"form": "in place of Mo, 2.6 Å from the plane", "such_places_per_nm2": 6.91, "r²SCAN": {"site_without_the_guest": {"neighbours": "12 Mo at a mean 2.85 Å", "Voronoi_volume_A3": 15.5}, "guest_to_neighbours_A": {"Mo": [2.57, 2.62, 2.69, 2.69, 2.74, 2.76, 2.85, 2.93, 2.96, 2.99, 3.13, 3.15]}, "guest_Voronoi_volume_A3": 15.6, "largest_move_of_the_host_A": 0.14, "guest_Bader_charge_e": -0.29, "segregation_energy_eV": -0.08}}], "lowest_form": {"segregation_energy_eV": {"r²SCAN": -0.47, "PBEsol": -0.35, "RPBE": -0.38}, "agreement": "The methods agree on the sign. In r²SCAN, PBEsol and RPBE the boundary binds the guest. They span 0.12 eV, or 26% of the largest."}, "cohesion": {"method": "The cell is parted at the weakest cut that was found for the clean boundary (others may be as weak) by 13 Å of vacuum, with a dipole correction, and relaxed. The change in the work of separation is the guest's energy on the faces less that in its lowest form at the boundary (Rice and Wang's measure), so a positive one strengthens it and a negative one embrittles it. This is ideal brittle parting, with no plasticity, and it matters only as far as the guest gathers there. r²SCAN relaxed 3 of the potential's forms on the faces.", "lab_check": "This sort passed its lab check, of the sign of a guest's effect on cohesion in metals. Most of those measurements are loose, and the size of the change is unchecked.", "with_the_guest_in_its_lowest_form_on_or_just_under_either_face": {"form": "in place of Mo, in the outermost plane of a face", "r²SCAN": {"site_without_the_guest": {"neighbours": "7 Mo at a mean 2.79 Å"}, "guest_to_neighbours_A": {"Mo": [2.68, 2.68, 2.72, 2.72, 3.02, 3.11, 3.12, 3.15]}, "largest_move_of_the_host_A": 0.08, "guest_Bader_charge_e": -0.28, "change_in_work_function_eV": 0.02, "segregation_energy_eV": -1.8}, "change_in_work_of_separation_eV_per_guest": {"r²SCAN": -1.32, "PBEsol": -1.4, "RPBE": -1.35}, "at_this_coverage": {"r²SCAN": {"J_m2": -0.24, "percent_of_the_clean_work": -5.4}}, "agreement": "The methods agree on the sign. In r²SCAN, PBEsol and RPBE it lowers the work of separation of the boundary. They span 0.08 eV, or 6% of the largest."}, "with_the_guest_left_where_that_cut_finds_it": "the same form"}, "structure": {"about": "The lowest form at the boundary, relaxed in r²SCAN, in Å, from the guest outwards. The boundary is normal to z.", "cell": [[9.452, 0.0, 0.0], [4.726, 9.186, 0.0], [0.0, 0.0, 26.369]], "atoms": "Ga 0.00 0.00 0.00; Mo -1.32 0.32 2.10; Mo 1.32 0.52 -2.07; Mo 1.59 -2.19 -0.04; Mo -1.64 -2.17 -0.07; Mo -1.85 0.49 -2.08; Mo 1.85 0.29 2.14; Mo 0.64 2.50 1.25; Mo -0.28 -1.66 -2.45; Mo -0.50 2.63 -1.34; Mo 0.31 -1.84 2.46; Mo 3.09 0.09 0.01; Mo -3.21 0.10 0.00; Mo -2.54 2.53 1.31; Mo 2.67 2.66 -1.39; Mo 2.86 -1.67 -2.50; Mo -2.83 -1.83 2.48; Mo 0.37 0.86 4.16; Mo -0.35 1.04 -4.15; Mo -0.54 -4.38 -1.06; Mo -3.45 -1.68 -2.49; Mo 3.48 -1.85 2.49; Mo 0.64 -4.50 1.07; Mo 3.80 2.52 1.25; Mo -1.12 3.00 3.60; Mo 4.45 0.50 -2.05; Mo -4.46 0.30 2.11; Mo 1.18 3.19 -3.62; Mo 1.22 -1.11 -4.70; Mo -1.19 -1.32 4.70; Mo 1.18 -3.79 -3.10; Mo -2.77 0.86 4.17; Mo 2.03 2.99 3.59; Mo 2.81 1.05 -4.17; Mo -1.12 -3.99 3.12; Mo -1.93 -1.12 -4.70; Mo -1.96 3.19 -3.62; Mo -4.75 -2.13 -0.06; Mo -2.52 -4.49 1.07; Mo 1.96 -1.33 4.71; Mo -1.97 -3.79 -3.10; Mo 2.03 -3.98 3.12; Mo -3.50 1.05 -4.15; Mo 3.53 0.86 4.17; Mo -3.69 -4.38 -1.07; Mo -0.36 -3.26 -5.23; Mo 0.41 -3.47 5.23; Mo 4.34 3.19 -3.63; Mo 5.80 2.66 -1.37; Mo -4.34 -1.33 4.71; Mo -1.17 1.39 6.32; Mo -4.26 -3.99 3.12; Mo 1.22 1.60 -6.33; Mo 1.98 1.39 6.32; Mo 2.78 -3.26 -5.24; Mo 0.41 3.54 5.77; Mo -1.93 1.60 -6.32; Mo -2.74 -3.47 5.23; Mo -0.36 -0.56 -6.85; Mo -0.37 3.76 -5.77; Mo 0.40 -0.78 6.85; Mo 5.18 2.99 3.60; Mo -5.08 -1.11 -4.69; Mo -5.12 -3.80 -3.10; Mo -3.51 -3.26 -5.25; Mo -5.67 -4.48 1.08; Mo -2.74 3.55 5.77; Mo 2.79 -0.56 -6.85; Mo -2.74 -0.78 6.85; Mo 2.78 3.77 -5.77; Mo 3.56 3.54 5.77; Mo -3.51 -0.56 -6.85; Mo 3.56 -0.78 6.85; Mo 4.37 1.60 -6.33; Mo 1.20 -2.71 -7.41; Mo -1.16 -2.94 7.40; Mo -1.95 -2.71 -7.41; Mo -6.82 -4.39 -1.07; Mo 1.99 -2.94 7.41; Mo 5.13 1.39 6.33; Mo -5.89 -3.48 5.24; Mo 0.41 1.92 8.49; Mo -0.34 2.17 -8.47; Mo -1.16 4.08 7.93; Mo -4.31 -2.94 7.41; Mo 1.23 -0.03 -9.00; Mo 5.93 3.76 -5.77; Mo -1.17 -0.24 9.02; Mo 1.21 4.31 -7.94; Mo -2.75 1.92 8.49; Mo 1.99 4.08 7.93; Mo 2.81 2.17 -8.47; Mo -1.92 -0.03 -9.00; Mo 1.98 -0.24 9.02; Mo -1.94 4.31 -7.94; Mo -5.10 -2.71 -7.41; Mo 3.56 1.92 8.49; Mo -3.50 2.17 -8.46; Mo -0.43 -2.14 -9.60; Mo 0.44 -2.39 9.55; Mo -4.32 -0.24 9.03; Mo 4.38 -0.03 -9.01; Mo 4.36 4.32 -7.94; Mo 2.72 -2.14 -9.60; Mo -2.71 -2.39 9.55; Mo 5.14 4.08 7.93; Mo -3.58 -2.14 -9.60; Mo 1.14 -4.34 -10.06; Mo -1.22 2.47 10.68; Mo -0.22 0.57 -11.04; Mo 0.44 4.59 10.08; Mo 1.31 2.71 -10.70; Mo 1.93 2.47 10.68; Mo -2.01 -4.34 -10.06; Mo 0.35 0.27 11.14; Mo -1.84 2.71 -10.70; Mo 2.93 0.57 -11.04; Mo -5.86 -2.39 9.55; Mo -2.81 0.27 11.14; Mo -3.38 0.57 -11.04; Mo 3.59 4.59 10.07; Mo 3.50 0.27 11.14; Mo 4.46 2.71 -10.70; Mo -1.05 -1.89 11.78; Mo 5.08 2.47 10.68; Mo 2.10 -1.89 11.78; Mo -5.17 -4.34 -10.06; Mo 0.89 -1.67 -12.00; Mo -2.26 -1.67 -12.00; Mo -4.21 -1.89 11.78; Mo -0.63 -3.87 -12.12; Mo 0.56 -4.03 12.12; Mo 6.75 4.59 10.08; Mo 2.52 -3.87 -12.12; Mo -2.59 -4.03 12.12; Mo -5.41 -1.67 -12.00; Mo -1.42 0.72 -13.17; Mo -3.78 -3.87 -12.12; Mo 1.73 0.72 -13.17; Mo 0.11 2.93 13.07; Mo -3.04 2.93 13.07; Mo 3.26 2.93 13.07; Mo -5.74 -4.03 12.12; Mo 4.88 0.72 -13.17"}, "run_times": ["relaxations with the learned potential PET-MAD, which propose the guest's sites, 3 runs (128 to 144 atoms): 102 to 129 s each on 16 vCPUs (AMD EPYC, Intel Xeon).", "r²SCAN relaxation, 12 runs (128 to 144 atoms): 177 to 1,476 s each on 8 vCPUs (AMD EPYC, Intel Xeon).", "r²SCAN single point, with a search for lower electronic states, in the DFT code, 9 runs (128 to 144 atoms): 340 to 3,112 s each on 16 vCPUs (AMD EPYC, Intel Xeon).", "PBEsol stresses of the perfect crystal, for its lattice, in the DFT code (1 atoms): 5 s on 16 vCPUs (AMD EPYC).", "PBEsol single point, with a search for lower electronic states, in the DFT code, 3 runs (128 to 144 atoms): 144 to 467 s each on 16 vCPUs (AMD EPYC, Intel Xeon).", "RPBE stresses of the perfect crystal, for its lattice, in the DFT code (1 atoms): 4 s on 16 vCPUs (AMD EPYC).", "RPBE single point, with a search for lower electronic states, in the DFT code, 3 runs (128 to 144 atoms): 100 to 556 s each on 16 vCPUs (AMD EPYC, Intel Xeon).", "PBEsol single point, with a search for lower electronic states, in the DFT code, 2 runs (144 atoms): 24 to 26 s each on one H200.", "RPBE single point, with a search for lower electronic states, in the DFT code, 2 runs (144 atoms): 29 to 32 s each on one H200.", "r²SCAN relaxation, in which at least one calculation stopped for want of memory: 581 s on 8 vCPUs (AMD EPYC).", "r²SCAN relaxation (144 atoms): 20 s on one H200.", "r²SCAN relaxation, 4 runs (144 to 145 atoms): 16 to 34 s each on one H100.", "r²SCAN single point, with a search for lower electronic states, in the DFT code (144 atoms): 78 s on one H200.", "r²SCAN single point, with a search for lower electronic states, in the DFT code, 2 runs (144 to 145 atoms): 87 to 93 s each on one H100.", "PBEsol single point, with a search for lower electronic states, in the DFT code (144 atoms): 33 s on one H100.", "RPBE single point, with a search for lower electronic states, in the DFT code (144 atoms): 32 s on one H100."]}